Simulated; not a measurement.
{"series": "Adsorption of the compounds MCl4 on bare β-Si₃N₄(0001)", "what_changes": "the central atom M", "about": "These values are gathered from the members' own records, and the series may have further members that aren't given here. A pair of members is compared in the methods that have both. The methods disagree on it if two put it in opposite orders, each by more than any stated margin, and it's otherwise too close to tell if one is within that margin. Signs are counted likewise. A percentage is null where the mean size is within the margin. Agreement between methods doesn't show that they're right.", "quantities": [{"quantity": "adsorption energy, in eV", "methods_and_checks": ["Plane-wave PAW DFT, with one adsorbate in a periodic slab's cell. A learned potential proposed the poses, r²SCAN+rVV10 relaxed the best, and the other functionals took its lowest structure, which they relaxed again on metals and left as it was elsewhere, so another form may be lower in them. Each value is for the lowest structure found in which the adsorbate stays whole, counted from the clean slab and the free adsorbate, and is negative for binding. A member that reacted in every start, or in effect in its lowest structure, is missing. Reactions weren't searched for and no barrier was calculated, so a member with no remark on a lower product may be only metastable too. Members can also differ in their cell, as each one's coverage shows, and unlike surfaces in their slab's thickness and in how fully they're ended."], "members": [{"member": "SiCl4", "note": "0.7 per nm²; Si bonded to the surface's N at 1.72 Å; counted from a metastable form of the clean slab; the search also met a lower product of a reaction, at -3.32 eV in r²SCAN+rVV10; its class is unchecked against measurements", "r²SCAN+rVV10": -2.9, "rev-vdW-DF2": -2.62, "RPBE-D3": -2.29, "HSE06-D3": -3.26, "ωB97M-V": -2.96}, {"member": "ZrCl4", "note": "0.7 per nm²; Zr bonded to the surface's N at 2.25 Å; counted from a metastable form of the clean slab; its class is unchecked against measurements", "r²SCAN+rVV10": -5.88, "rev-vdW-DF2": -5.32, "RPBE-D3": -4.89, "HSE06-D3": -6.43, "ωB97M-V": -6.2}, {"member": "HfCl4", "note": "0.7 per nm²; Hf bonded to the surface's N at 2.21 Å, with 3 Hf–Cl bonds much stretched; counted from a metastable form of the clean slab; its class is unchecked against measurements; its own record has a doubt", "r²SCAN+rVV10": -5.81, "rev-vdW-DF2": -5.25, "RPBE-D3": -4.82, "HSE06-D3": -6.36, "ωB97M-V": -6.16}], "agreement": {"margin": 0.05, "all methods": {"on_each_member's_sign": {"agree": 3, "disagree": 0}, "on_each_pair's_order": {"agree": 2, "disagree": 0, "too_close_to_tell": 1}}, "rev-vdW-DF2 against r²SCAN+rVV10": {"on_each_member's_sign": {"agree": 3, "disagree": 0}, "on_each_pair's_order": {"agree": 3, "disagree": 0}, "mean_difference": 0.467, "mean_absolute_difference_as_percent_of_the_mean_size": 9.6, "mean_absolute_difference_in_changes_between_members_as_percent_of_their_mean_size": 9.4}, "RPBE-D3 against r²SCAN+rVV10": {"on_each_member's_sign": {"agree": 3, "disagree": 0}, "on_each_pair's_order": {"agree": 3, "disagree": 0}, "mean_difference": 0.863, "mean_absolute_difference_as_percent_of_the_mean_size": 17.8, "mean_absolute_difference_in_changes_between_members_as_percent_of_their_mean_size": 12.8}, "HSE06-D3 against r²SCAN+rVV10": {"on_each_member's_sign": {"agree": 3, "disagree": 0}, "on_each_pair's_order": {"agree": 3, "disagree": 0}, "mean_difference": -0.487, "mean_absolute_difference_as_percent_of_the_mean_size": 10.0, "mean_absolute_difference_in_changes_between_members_as_percent_of_their_mean_size": 6.4}, "ωB97M-V against r²SCAN+rVV10": {"on_each_member's_sign": {"agree": 3, "disagree": 0}, "on_each_pair's_order": {"agree": 2, "disagree": 0, "too_close_to_tell": 1}, "mean_difference": -0.243, "mean_absolute_difference_as_percent_of_the_mean_size": 5.0, "mean_absolute_difference_in_changes_between_members_as_percent_of_their_mean_size": 9.7}}}]}